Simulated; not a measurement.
{"material": "amorphous Ge₂₁Si₁₆Te₆₃", "family": "chalcogenide glasses", "design": {"Ge": 21, "As": 0, "Sb": 0, "Si": 16, "Ga": 0, "chalcogens": {"Te": 100}}, "nominal_atomic_percent": {"Ge": 21, "Si": 16, "Te": 63.0}, "method": "One small cell of this glass, which a learned potential quenched from the melt. r²SCAN-D3 in the DFT code relaxed the atoms without spin, in a cell whose volume the potential had set, and HSE06 was run on the result. A gap lies between a cell's highest filled and lowest empty levels at Γ. The gap without tail states leaves about four orbitals per hundred atoms out of each band. The formation energy is from the elements' crystals, with no correction. The quench is many orders of magnitude faster than any real melt's, and the glass has no hydrogen or pores, so a deposited film may be denser or lighter. This composition may crystallise or unmix when it is really melted. In tests r²SCAN-D3 lowered the potential's resting cells by 20 to 75 meV/atom, so the potential's structures are approximate.", "check_against_measurements": "None of these values has been checked against measurements.", "atoms_in_the_cell": {"Ge": 17, "Si": 13, "Te": 51}, "shows_crystalline_order": false, "formation_energy_ev_per_atom": 0.033, "r2scan_gap_ev": 0.671, "r2scan_gap_without_tail_states_ev": 1.133, "hse06_gap_ev": 0.98, "hse06_gap_without_tail_states_ev": 1.491, "relaxation": {"converged": true, "steps": 22, "energy_change_ev": -3.033, "largest_force_left_ev_per_angstrom": 0.017}, "structure_from_the_learned_potential": {"cubic_cell_side_angstrom": 14.121, "positions_angstrom": {"Ge": [[11.604, 13.967, 13.601], [4.073, 9.449, 5.145], [9.59, 12.354, 1.851], [13.141, 8.944, 9.913], [12.295, 1.47, 10.835], [7.4, 6.706, 2.629], [10.601, 8.91, 9.544], [3.104, 0.089, 2.813], [3.146, 4.333, 14.079], [8.058, 4.897, 13.797], [1.846, 11.09, 13.637], [8.399, 3.113, 4.218], [10.427, 4.386, 3.532], [12.983, 10.744, 1.75], [4.443, 13.587, 7.485], [8.291, 6.113, 11.59], [3.23, 0.887, 13.035]], "Si": [[5.085, 11.529, 11.799], [0.096, 7.691, 13.544], [6.513, 2.283, 7.169], [9.392, 2.671, 11.39], [13.138, 3.104, 4.889], [1.06, 0.949, 6.12], [7.665, 9.784, 5.176], [0.564, 9.496, 6.961], [2.223, 5.641, 11.031], [7.073, 9.117, 11.328], [6.561, 13.712, 4.181], [0.207, 4.598, 11.585], [1.303, 8.358, 3.104]], "Te": [[10.036, 8.9, 5.424], [2.151, 0.616, 8.348], [12.274, 2.844, 2.531], [9.894, 6.248, 1.761], [9.946, 0.772, 9.839], [2.497, 7.494, 12.755], [2.892, 9.642, 1.601], [1.548, 13.512, 0.594], [13.481, 10.114, 13.089], [13.888, 6.823, 1.78], [10.514, 9.82, 1.882], [3.945, 3.893, 11.504], [6.814, 11.185, 9.919], [13.797, 9.66, 4.57], [7.222, 2.623, 12.615], [5.021, 12.328, 2.778], [11.26, 2.576, 13.174], [7.966, 1.041, 2.625], [4.937, 1.283, 5.336], [9.344, 12.739, 13.327], [5.797, 9.723, 13.421], [13.253, 11.118, 8.279], [6.446, 4.898, 4.457], [9.492, 8.511, 11.999], [12.644, 1.122, 6.373], [2.618, 6.435, 8.694], [6.873, 9.318, 2.815], [6.14, 7.001, 10.358], [2.814, 7.085, 4.652], [14.051, 7.193, 7.926], [1.435, 13.077, 4.669], [9.642, 7.32, 7.688], [7.79, 12.268, 5.877], [0.635, 3.228, 13.646], [5.916, 4.689, 7.365], [6.119, 8.483, 6.631], [12.589, 6.384, 12.081], [9.65, 4.702, 9.895], [13.378, 13.402, 11.733], [11.845, 5.135, 5.614], [2.873, 10.272, 7.439], [1.527, 3.224, 5.079], [4.389, 2.192, 1.027], [8.93, 2.03, 6.531], [5.6, 13.664, 12.954], [2.703, 11.397, 11.104], [5.987, 0.935, 9.188], [13.694, 3.288, 9.526], [5.903, 6.105, 0.568], [12.186, 13.381, 2.035], [10.017, 11.326, 8.892]]}}, "structure_relaxed_by_dft": {"cubic_cell_side_angstrom": 14.121, "positions_angstrom": {"Ge": [[11.385, 13.724, 13.231], [4.059, 9.613, 5.354], [9.007, 12.194, 1.374], [13.388, 8.59, 10.208], [12.042, 1.219, 10.341], [7.712, 6.998, 2.946], [10.938, 8.807, 9.37], [3.11, 0.168, 2.952], [3.107, 4.661, 13.841], [8.727, 4.873, 14.116], [1.776, 11.173, 14.034], [8.466, 3.161, 4.296], [10.534, 4.397, 3.772], [12.291, 10.361, 1.697], [4.013, 12.939, 6.946], [8.561, 6.168, 11.874], [2.945, 0.968, 13.033]], "Si": [[5.177, 11.796, 12.064], [0.24, 7.595, 13.467], [6.549, 2.291, 7.221], [9.138, 2.723, 11.31], [13.068, 2.663, 5.008], [1.149, 0.647, 6.345], [7.581, 10.04, 5.341], [0.481, 9.562, 6.959], [2.077, 5.519, 10.716], [6.996, 9.182, 11.297], [6.653, 13.925, 4.054], [0.103, 4.487, 11.388], [1.324, 8.398, 3.095]], "Te": [[10.003, 9.358, 5.471], [2.431, 0.44, 8.479], [12.153, 2.691, 2.648], [10.321, 6.719, 2.627], [8.971, 0.727, 9.754], [2.369, 7.638, 12.101], [2.996, 9.544, 1.55], [1.442, 13.563, 0.907], [13.565, 10.074, 13.296], [0.032, 6.681, 1.711], [9.844, 9.613, 1.143], [3.857, 3.897, 11.241], [6.326, 11.171, 9.872], [13.79, 9.739, 4.516], [7.195, 3.091, 12.791], [5.204, 12.534, 2.589], [11.233, 2.321, 12.747], [7.896, 1.381, 2.506], [5.019, 1.227, 5.452], [9.072, 12.718, 12.813], [6.237, 10.026, 13.558], [13.668, 11.362, 8.51], [6.42, 4.96, 4.397], [9.552, 8.777, 11.668], [12.736, 0.558, 6.424], [2.328, 6.005, 8.264], [6.593, 9.391, 3.105], [6.168, 6.842, 10.896], [2.922, 7.187, 4.583], [13.935, 7.149, 7.888], [2.009, 12.761, 5.072], [9.762, 7.454, 7.393], [8.169, 12.519, 5.536], [0.608, 3.454, 13.58], [6.068, 4.794, 7.213], [6.139, 8.743, 6.913], [12.566, 6.448, 11.999], [9.761, 4.78, 9.953], [13.558, 13.603, 11.78], [11.898, 4.669, 5.972], [2.778, 10.032, 7.808], [1.461, 2.807, 5.047], [4.058, 2.46, 0.899], [8.979, 2.105, 6.634], [5.488, 14.023, 13.017], [2.726, 11.37, 11.603], [6.142, 1.132, 9.407], [13.625, 3.139, 9.376], [6.476, 6.039, 0.887], [11.704, 13.073, 1.65], [10.903, 11.355, 8.807]]}}, "run_times": ["a learned potential's quench at 0.5 K/ps in LAMMPS, 4 melts to a run, 4 runs (400 atoms): 4,912 to 5,155 s each on 4 vCPUs (AMD EPYC).", "a learned potential's quench of 6 small cells in LAMMPS (81 atoms): 200 s on 4 vCPUs (AMD EPYC).", "r²SCAN-D3 relaxation, 6 runs (81 atoms): 141 to 255 s each on 16 vCPUs (AMD EPYC).", "r²SCAN-D3 single point, 6 runs (81 atoms): 9 to 23 s each on 16 vCPUs (AMD EPYC, Intel Xeon).", "HSE06 single point, 6 runs (81 atoms): 27 to 50 s each on 16 vCPUs (AMD EPYC, Intel Xeon)."]}